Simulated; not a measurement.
{"material": "amorphous Si₆₂Al₂₃Ta₁₅ oxynitride with 10% N", "family": "silicate, aluminate and oxynitride glasses", "design": {"Al": 23, "Mg": 0, "Sr": 0, "La": 0, "Y": 0, "Sc": 0, "Ta": 15, "Ti": 0, "nitrogen": 10}, "nominal_atomic_percent": {"Si": 21.63, "Al": 8.02, "Ta": 5.23, "O": 58.6, "N": 6.51}, "method": "One small cell of this glass, which a learned potential quenched from the melt. r²SCAN in the DFT code relaxed the atoms without spin, in a cell whose volume the potential had set, and HSE06 was run on the result. A gap lies between a cell's highest filled and lowest empty levels at Γ, so tail and defect states count. The formation energy is from the elements' crystals and O₂ and N₂ molecules, with no correction. The quench is many orders of magnitude faster than any real melt's, and the glass has no hydrogen or pores, so a deposited film may be denser or lighter. This composition may crystallise, unmix or lose nitrogen when it is really melted.", "check_against_measurements": "None of these values has been checked against measurements.", "atoms_in_the_cell": {"Al": 6, "N": 5, "O": 48, "Si": 17, "Ta": 5}, "shows_crystalline_order": false, "formation_energy_ev_per_atom": -2.718, "r2scan_gap_ev": 3.41, "hse06_gap_ev": 4.449, "relaxation": {"converged": true, "steps": 8, "energy_change_ev": -0.183, "largest_force_left_ev_per_angstrom": 0.02}, "structure_from_the_learned_potential": {"cubic_cell_side_angstrom": 10.532, "positions_angstrom": {"Al": [[6.225, 7.688, 7.025], [2.428, 6.564, 2.908], [6.938, 5.09, 7.558], [7.265, 4.693, 0.247], [6.616, 0.405, 7.104], [5.529, 1.393, 4.161]], "N": [[6.419, 3.189, 3.659], [9.26, 9.311, 9.753], [5.875, 0.844, 2.426], [6.215, 3.105, 0.653], [6.96, 9.124, 7.715]], "O": [[3.408, 10.191, 9.079], [3.218, 2.799, 0.146], [4.451, 9.553, 0.821], [3.647, 6.77, 1.63], [3.025, 5.5, 8.219], [8.207, 0.744, 7.905], [8.355, 2.039, 1.966], [4.144, 4.608, 5.94], [7.589, 6.519, 6.594], [0.187, 6.662, 9.638], [0.807, 1.882, 0.867], [4.041, 7.593, 9.578], [1.051, 9.294, 5.415], [1.852, 8.836, 10.471], [5.548, 6.284, 7.956], [6.319, 0.638, 5.43], [4.633, 4.893, 9.98], [8.86, 4.702, 1.032], [1.075, 4.442, 0.373], [2.237, 6.449, 6.034], [5.436, 8.782, 3.061], [2.673, 1.452, 7.252], [1.693, 8.301, 7.726], [3.956, 2.247, 4.261], [1.696, 3.87, 6.653], [0.115, 1.443, 3.756], [5.297, 6.107, 3.522], [4.433, 4.359, 1.944], [2.749, 4.975, 3.691], [9.783, 9.077, 7.408], [9.112, 7.454, 1.135], [8.445, 5.092, 4.555], [0.814, 6.421, 2.273], [6.842, 3.941, 6.265], [3.725, 9.713, 6.536], [9.64, 7.56, 5.257], [9.598, 9.982, 1.797], [2.802, 7.907, 3.986], [7.35, 7.511, 4.202], [6.343, 6.033, 1.044], [7.54, 4.792, 9.091], [7.126, 9.333, 1.051], [1.12, 2.639, 8.926], [0.22, 1.738, 6.477], [5.199, 1.062, 7.857], [9.266, 10.384, 5.228], [8.704, 2.506, 5.002], [5.148, 7.735, 5.605]], "Si": [[1.59, 3.002, 10.438], [8.329, 6.614, 5.115], [5.738, 9.799, 1.807], [8.693, 8.967, 0.799], [5.74, 7.621, 4.106], [3.482, 9.021, 10.176], [4.277, 6.114, 8.997], [3.783, 0.366, 7.676], [2.753, 5.083, 6.681], [6.697, 2.299, 2.065], [1.414, 2.426, 7.339], [10.042, 9.058, 5.772], [9.829, 1.397, 5.213], [8.44, 9.714, 8.289], [7.598, 3.675, 4.869], [4.991, 5.961, 1.862], [4.605, 3.606, 0.452]], "Ta": [[10.017, 1.237, 2.022], [4.291, 4.063, 4.114], [0.537, 8.402, 9.141], [2.625, 8.316, 5.798], [10.291, 5.872, 0.858]]}}, "structure_relaxed_by_dft": {"cubic_cell_side_angstrom": 10.532, "positions_angstrom": {"Al": [[6.244, 7.67, 7.032], [2.405, 6.567, 2.92], [6.961, 5.069, 7.578], [7.27, 4.73, 0.266], [6.625, 0.368, 7.065], [5.54, 1.394, 4.159]], "N": [[6.43, 3.15, 3.677], [9.281, 9.351, 9.712], [5.889, 0.846, 2.41], [6.233, 3.131, 0.664], [6.964, 9.121, 7.7]], "O": [[3.395, 10.178, 9.05], [3.22, 2.824, 0.166], [4.481, 9.533, 0.787], [3.618, 6.773, 1.629], [3.019, 5.466, 8.243], [8.231, 0.736, 7.806], [8.378, 2.091, 1.97], [4.094, 4.554, 5.966], [7.6, 6.491, 6.597], [0.151, 6.684, 9.572], [0.797, 1.944, 0.911], [4.055, 7.596, 9.531], [1.031, 9.26, 5.381], [1.866, 8.802, 10.462], [5.542, 6.243, 7.934], [6.299, 0.56, 5.39], [4.654, 4.915, 10.021], [8.867, 4.786, 1.078], [1.062, 4.479, 0.324], [2.235, 6.431, 6.022], [5.449, 8.774, 3.046], [2.719, 1.495, 7.246], [1.705, 8.278, 7.704], [3.957, 2.281, 4.214], [1.639, 3.876, 6.684], [0.098, 1.446, 3.813], [5.252, 6.12, 3.54], [4.427, 4.367, 1.973], [2.721, 4.97, 3.707], [9.796, 9.024, 7.399], [9.177, 7.518, 1.104], [8.438, 5.067, 4.556], [0.787, 6.391, 2.298], [6.832, 3.921, 6.284], [3.675, 9.736, 6.492], [9.624, 7.536, 5.232], [9.606, 10.053, 1.748], [2.811, 7.914, 3.995], [7.34, 7.493, 4.205], [6.342, 6.053, 1.091], [7.577, 4.836, 9.118], [7.148, 9.346, 1.035], [1.136, 2.604, 8.951], [0.235, 1.69, 6.525], [5.221, 1.037, 7.834], [9.261, 10.356, 5.245], [8.687, 2.484, 5.082], [5.139, 7.735, 5.62]], "Si": [[1.591, 3.026, 10.45], [8.313, 6.585, 5.11], [5.755, 9.796, 1.79], [8.712, 9.012, 0.756], [5.734, 7.623, 4.116], [3.494, 9.01, 10.15], [4.288, 6.099, 8.993], [3.802, 0.367, 7.659], [2.722, 5.071, 6.705], [6.703, 2.312, 2.077], [1.424, 2.415, 7.361], [10.025, 9.019, 5.764], [9.81, 1.37, 5.275], [8.444, 9.724, 8.246], [7.59, 3.659, 4.887], [4.973, 5.973, 1.877], [4.61, 3.622, 0.484]], "Ta": [[10.023, 1.282, 2.067], [4.272, 4.083, 4.134], [0.543, 8.417, 9.122], [2.603, 8.309, 5.809], [10.303, 5.913, 0.832]]}}, "run_times": ["a learned potential's quench at 7 K/ps in LAMMPS, 4 melts to a run, 4 runs (399 to 401 atoms): 2,999 to 4,871 s each on 4 vCPUs (AMD EPYC).", "a learned potential's quench of 6 small cells in LAMMPS (80 atoms): 181 s on 4 vCPUs (AMD EPYC).", "r²SCAN relaxation, 6 runs (80 to 81 atoms): 26 to 69 s each on 16 vCPUs (AMD EPYC, Intel Xeon).", "r²SCAN single point, 6 runs (80 to 81 atoms): 7 to 16 s each on 16 vCPUs (AMD EPYC, Intel Xeon).", "HSE06 single point, 6 runs (80 to 81 atoms): 14 to 23 s each on 16 vCPUs (AMD EPYC, Intel Xeon)."]}